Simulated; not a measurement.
{"formula": "Ti6InSi", "space_group": "P-6m2", "property": "plasma frequency and Fermi velocity", "method": {"name": "r²SCAN", "program": "The DFT code and BoltzTraP2 26.3.1", "known_error": "In our tests on 28 metals, its plasma frequencies missed the measured ones by 13% in the median and were mostly too high, most of all in the magnets Fe and FeSn, at 1.7 and 2.6 times the measured."}, "notes": ["BoltzTraP2 interpolated the bands from 895 irreducible k-points. The sums over the Fermi surface are at 300 K, without spin–orbit coupling, averaged over magnetic domains. The plasma frequency is Drude's, unscreened. All electrons are taken to have one mean free path λ, which isn't calculated. Correlations that make electrons heavier are left out.", "These are the figures of the magnetic order that is given, and can change much with that order."], "caution": "The crystal's structure or ground state is in some doubt; see the notes after the results.", "values": {"plasma_frequency_eV": 2.02, "rms_fermi_velocity_1e5_m_per_s": 2.0, "resistivity_times_mean_free_path_1e-16_ohm_m2": 26.2, "lowest_plasma_frequency_eV": 1.69, "highest_plasma_frequency_eV": 2.56, "resistivity_times_mean_free_path_along_best_axis_1e-16_ohm_m2": 16.3, "resistivity_times_mean_free_path_along_worst_axis_1e-16_ohm_m2": 37.6}, "structure": {"cell": {"a": 5.76, "c": 4.653}, "sites": [["Ti", "3j", 0.4945, 0.5055, 0], ["Ti", "3k", 0.8325, 0.1675, 0.5], ["In", "1a", 0, 0, 0], ["Si", "1d", "1/3", "2/3", 0.5]], "relaxed_in": "r²SCAN", "starting_structure": "a guess, made by putting other elements into a known structure and scaling its cell"}, "ground_state": {"method": "r²SCAN", "program": "dft", "energy_above_hull_meV_per_atom": 69, "magnetic_order": "antiferromagnetic", "kind_of_order_is_decided_in_this_method": false}, "notes_on_the_results": {"notes": ["The plasma frequency is 1.69 eV in the ab plane and 2.56 along c, with a root mean square of 2.02. On their own k-mesh, these sums have 0.66 states per eV and atom at the Fermi level.", "The resistivity times λ is 37.6 × 10⁻¹⁶ Ω m² in the ab plane and 16.3 along c, with a harmonic mean of 26.2.", "The remaining notes are on the crystal's structure and ground state.", "The magnetic order is undecided, since the lowest states are too close to rank with confidence. Only some starts reach its moments, and DFT often gives such a metal moments that the real one lacks, so this one's may not be real."]}, "run_times": {"this_property": ["r²SCAN single point with band energies, 8 runs (16 atoms, 550 k-points, spin-polarised): from 56 s (bands at 60 k-points) to 2.9 min (bands at 320 k-points) on 16 vCPUs (AMD EPYC), summing to 16 min.", "BoltzTraP2, band interpolation and Boltzmann transport, 4 runs (16 atoms, 30 bands): from 6 s (60 irreducible k-points) to 10 s (895 irreducible k-points) on 4 vCPUs (AMD EPYC), summing to 32 s.", "Together these used 4.4 vCPU-hours."]}}